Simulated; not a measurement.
{"reaction": "RhF6 + AlH3 → RhHF5 + AlH2F", "what": "Exchange of ligands in the gas: F on Rh changes places with H on the Al of AlH3.", "about": "One reaction of two uncharged molecules in the gas. The first is a precursor for atomic layer or chemical vapour deposition, a fragment of one or the product of its earlier exchanges, and the other a co-reactant, etchant, by-product or radical that it may meet. Such reactions run where doses overlap, and are only analogues of those on a surface. The reaction was listed by rule, so the same pair may react faster in another way, and its molecules may never have been made. Each is taken as a monomer, though some, such as BH3 and many of Al's, dimerise. Formulas show which atoms are joined, and no multiple bonds.", "method": {"program": "PySCF 2.15.1, in Gaussian basis sets with density fitting. Elements beyond Kr have scalar-relativistic core potentials, and lighter ones no relativity.", "search": "The learned potential OrbMol-v2 searched each molecule's shapes, conformers and spins. It sought the path from random guesses with the bonds half made, and by drawing the free molecules together, and followed each saddle down on both sides. Isomers of one complex are taken to interconvert freely.", "structures": "The lowest few forms of each molecule and the lowest path's saddles were relaxed in ωB97X-D3(BJ), in def2-TZVP with def2-SVP on C and H. So were that path's intermediates, and the reactants' complex and the deepest one where the potential binds them by over 34 kJ/mol, in one whole spin. That functional also gave the harmonic vibrations (by finite differences), the dipoles, the Mayer bond orders and the Hirshfeld charges, whose free atoms are spherical, spin-restricted Hartree–Fock ones.", "energies": "Single points on those structures in def2-TZVPD, with no counterpoise correction. ωB97M-V is the main method, and each molecule has the spin that is lowest in it. Open shells are unrestricted, and so is a singlet saddle, pair's complex or molecule with a partly filled d shell, where ωB97X-D3(BJ) finds that lower. Those states were tested for stability only in that functional, from which the others start. The d⁰ molecules of Cr, Ru and Os were tested too, unless a doubt says otherwise, but are taken as open shells only where all four functionals prefer that by 8 kJ/mol or more, since exact exchange favours it. Other singlet molecules are restricted and untested. r²SCAN has no exact exchange, and usually puts barriers too low. Spin–orbit coupling is left out, but for the levels of free O, OH and halogen atoms, which are from separate first-order PBE0 runs in our DFT code.", "CCSD(T)": "On restricted Hartree–Fock orbitals with a frozen core, in def2-TZVPP, plus MP2's change on going to def2-QZVPP. It isn't extrapolated to a complete basis. Transition metals' outer s and p shells, and the d shells of Ga to Br and In to I, are correlated in these valence bases with no counterpoise correction, which overbinds their saddles and complexes (by up to 26 kJ/mol, or 39%, in a few tests in MP2).", "thermal_terms": "Ideal gases at 1 bar, of rigid rotors with unscaled harmonic vibrations, each in one conformer. The entropy of modes under about 100 cm⁻¹ is damped by Grimme's formula. All the methods share these terms."}, "known_errors": ["Against measurements on small molecules, ωB97M-V missed three of our five marks. Its reaction enthalpies are off by 7 kJ/mol on average (8%) in 27 cases with no transition metal, which passed, and by 20 (24%) in 14 with one, which missed. Its 16 rates of abstraction are off threefold on average, which passed. Its 12 other rates are off twentyfold, and their changes between like cases by 106%, which missed. The worst are its only two of transition metals: Ti(NMe2)4 with NH3 is ten million times too slow, for no known reason, and Fe(CO)4 with H2, which changes spin, 20,000 times too fast. Its 20 activation energies are off by 7 kJ/mol (42%), which missed. In that order CCSD(T), which lacks that Ti case, is off by 6%, 16%, elevenfold, eightfold and 21%. Four more cases have no calculated rate. Nearly all the rates are of silanes and germanes, and none is of Mo, W, Ru, Rh or Ir, nor of an exchange between centres, a silylation, an addition to an oxo or a transfer of O.", "In 47 random cases with a rate, most of them small, a separate search from other random starts gave one over ten times higher in 1 (2%), by 300,000 times, and over ten times lower in 2.", "DFT refines only the potential's lowest saddle for a stage, unless that fails. "], "molecules": {"RhF6": {"spin": "quartet", "reacting_bonds": ["Rh–F 1.81 Å, order 0.90"], "charges_e": ["Rh +1.05"], "dipole_D": 0.0, "symmetry_number": 24}, "AlH3": {"spin": "singlet", "reacting_bonds": ["Al–H 1.59 Å, order 0.95"], "charges_e": ["Al +0.49"], "dipole_D": 0.0, "symmetry_number": 6}, "RhHF5": {"spin": "quartet", "other_spins_over_it_kJ_mol": {"doublet, as one determinant that mixes spins (⟨S²⟩ is 1.76 in ωB97M-V), so the pure spin's gap can be far from this": {"ωB97M-V": 28.7, "PW6B95-D3(BJ)": 49.9, "PBE0-D3(BJ)": 57.0, "r²SCAN-D4": 146.2}}, "reacting_bonds": ["Rh–H 1.55 Å, order 0.82"], "charges_e": ["Rh +0.92"], "dipole_D": 2.24, "symmetry_number": 1}, "AlH2F": {"spin": "singlet", "reacting_bonds": ["Al–F 1.66 Å, order 1.08"], "charges_e": ["Al +0.61"], "dipole_D": 1.37, "symmetry_number": 2}}, "reaction_enthalpy_at_298_K_kJ_mol": {"ωB97M-V": -261.0, "PW6B95-D3(BJ)": -248.0, "PBE0-D3(BJ)": -239.1, "r²SCAN-D4": -208.2, "CCSD(T)": -236.4, "range": "52.8 kJ/mol, 22% of their mean size", "signs": "agree"}, "of_which_zero_point_kJ_mol": 3.0, "reaction_entropy_at_298_K_J_mol_K": 55.1, "ωB97M-V_reaction_free_energy_at_1_bar_kJ_mol": {"100 °C": -281.3, "200 °C": -286.4, "300 °C": -291.3, "400 °C": -296.3}, "paths": [{"whole_spin": "quartet", "tries": 240, "path": "None was found, which doesn't show that the reaction is slow.", "lowest_complexes_found": [{"what": "the products' complex", "enthalpy_over_the_free_reactants_at_298_K_kJ_mol": {"ωB97M-V": -664.9, "PW6B95-D3(BJ)": -636.6, "PBE0-D3(BJ)": -616.7, "r²SCAN-D4": -548.5, "range": "116.4 kJ/mol, 19% of their mean size", "signs": "agree"}, "entropy_at_298_K_J_mol_K": -109.0, "parting": ["Rh–F 3.97 Å, order 0.00", "Al–H 4.23 Å, order 0.00"], "forming": ["Rh–H 1.51 Å, order 0.88", "Al–F 1.65 Å, order 1.11"], "other_bonds_between_the_two": ["F–Al 1.75 Å, order 0.72", "F–Al 1.88 Å, order 0.50"], "charge_on_the_first_reactants_atoms_e": -0.46, "spin_on_them": 2.07}, {"what": "the reactants' complex", "enthalpy_over_the_free_reactants_at_298_K_kJ_mol": {"ωB97M-V": -484.8, "PW6B95-D3(BJ)": -461.5, "PBE0-D3(BJ)": -424.9, "r²SCAN-D4": -341.8, "range": "143.0 kJ/mol, 33% of their mean size", "signs": "agree"}, "entropy_at_298_K_J_mol_K": -113.5, "parting": ["Rh–F 2.18 Å, order 0.28", "Al–H 1.79 Å, order 0.53"], "forming": ["Rh–H 4.14 Å, order 0.00", "Al–F 1.76 Å, order 0.78"], "other_bonds_between_the_two": ["F–Al 1.78 Å, order 0.71", "F–Al 1.78 Å, order 0.71"], "charge_on_the_first_reactants_atoms_e": -0.52, "spin_on_them": 1.05}]}], "doubts": ["Some of these results are doubtful; see the notes after them."], "notes_on_the_results": {"doubts": ["CCSD(T) is unsure for RhHF5, whose T1 diagnostic is 0.085.", "In ωB97X-D3(BJ) RhHF5 has a doublet form at least 350 kJ/mol lower, in which a new F–H bond has formed and a ligand has left the Rh, so it may not last.", "At 100 °C and 1 bar a complex's free energy in ωB97M-V is 342 kJ/mol under both the free reactants' and the products'. So once collisions have cooled it the pair can be held there."]}, "run_times": ["search over shapes, conformers and spins, with the learned potential OrbMol-v2, 4 runs (4 to 7 atoms): 10 to 31 s each on 4 vCPUs (AMD EPYC, Intel Xeon).", "ωB97X-D3(BJ) relaxations and vibrations, and single points in four functionals, in PySCF, 2 runs (7 atoms): 6,149 to 8,030 s each on 16 vCPUs (AMD EPYC).", "ωB97X-D3(BJ) relaxations and vibrations, and single points in four functionals, in PySCF, 2 runs (4 atoms): 15 to 22 s each on 4 vCPUs (AMD EPYC).", "search for a reaction's path, with the learned potential OrbMol-v2, 2 runs (11 atoms): 254 to 561 s each on 16 vCPUs (AMD EPYC).", "ωB97X-D3(BJ) relaxation of a complex, its vibrations, and single points in four functionals, in PySCF, 2 runs (11 atoms): 1,751 to 2,710 s each on 8 vCPUs (AMD EPYC).", "CCSD(T) in a triple-zeta basis, and MP2 in that and a quadruple-zeta one, in PySCF, 2 runs (7 atoms): 4,445 to 5,362 s each on 16 vCPUs (AMD EPYC).", "CCSD(T) in a triple-zeta basis, and MP2 in that and a quadruple-zeta one, in PySCF, 2 runs (4 atoms): 7 to 49 s each on 4 vCPUs (AMD EPYC)."]}